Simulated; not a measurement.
{"reaction": "WOCl4 + SiH2 → WO(SiH2Cl)Cl3", "what": "Insertion in the gas: SiH2 inserts into the W–Cl bond.", "about": "One reaction of two uncharged molecules in the gas. The first is a precursor for atomic layer or chemical vapour deposition, a fragment of one or the product of its earlier exchanges, and the other a co-reactant, etchant, by-product or radical that it may meet. Such reactions run where doses overlap, and are only analogues of those on a surface. The reaction was listed by rule, so the same pair may react faster in another way, and its molecules may never have been made. Each is taken as a monomer, though some, such as BH3 and many of Al's, dimerise. Formulas show which atoms are joined, and no multiple bonds.", "method": {"program": "PySCF 2.15.1, in Gaussian basis sets with density fitting. Elements beyond Kr have scalar-relativistic core potentials, and lighter ones no relativity.", "search": "The learned potential OrbMol-v2 searched each molecule's shapes, conformers and spins. It sought the path from random guesses with the bonds half made, and by drawing the free molecules together, and followed each saddle down on both sides. Isomers of one complex are taken to interconvert freely.", "structures": "The lowest few forms of each molecule and the lowest path's saddles were relaxed in ωB97X-D3(BJ), in def2-TZVP with def2-SVP on C and H. So were that path's intermediates, and the reactants' complex and the deepest one where the potential binds them by over 34 kJ/mol, in one whole spin. That functional also gave the harmonic vibrations (by finite differences), the dipoles, the Mayer bond orders and the Hirshfeld charges, whose free atoms are spherical, spin-restricted Hartree–Fock ones.", "energies": "Single points on those structures in def2-TZVPD, with no counterpoise correction. ωB97M-V is the main method, and each molecule has the spin that is lowest in it. Open shells are unrestricted, and so is a singlet saddle, pair's complex or molecule with a partly filled d shell, where ωB97X-D3(BJ) finds that lower. Those states were tested for stability only in that functional, from which the others start. The d⁰ molecules of Cr, Ru and Os were tested too, unless a doubt says otherwise, but are taken as open shells only where all four functionals prefer that by 8 kJ/mol or more, since exact exchange favours it. Other singlet molecules are restricted and untested. r²SCAN has no exact exchange, and usually puts barriers too low. Spin–orbit coupling is left out, but for the levels of free O, OH and halogen atoms, which are from separate first-order PBE0 runs in our DFT code.", "CCSD(T)": "On restricted Hartree–Fock orbitals with a frozen core, in def2-TZVPP, plus MP2's change on going to def2-QZVPP. It isn't extrapolated to a complete basis. Transition metals' outer s and p shells, and the d shells of Ga to Br and In to I, are correlated in these valence bases with no counterpoise correction, which overbinds their saddles and complexes (by up to 26 kJ/mol, or 39%, in a few tests in MP2).", "thermal_terms": "Ideal gases at 1 bar, of rigid rotors with unscaled harmonic vibrations, each in one conformer. The entropy of modes under about 100 cm⁻¹ is damped by Grimme's formula. All the methods share these terms.", "rates": "Transition-state theory from the free reactants over each saddle, with Eckart's tunnelling. That is in series with their meeting, as hard spheres 5 Å across, and with the products' parting, by detailed balance with such a meeting (or for a single product, with its falling apart at kT/h). They're forward rates, in the limit of high pressure, with any complex in a steady state. An error of 10 kJ/mol changes one eightfold at 300 °C. The shared entropies' error can be tenfold too, and isn't in the spread."}, "known_errors": ["Against measurements on small molecules, ωB97M-V missed three of our five marks. Its reaction enthalpies are off by 7 kJ/mol on average (8%) in 27 cases with no transition metal, which passed, and by 20 (24%) in 14 with one, which missed. Its 16 rates of abstraction are off threefold on average, which passed. Its 12 other rates are off twentyfold, and their changes between like cases by 106%, which missed. The worst are its only two of transition metals: Ti(NMe2)4 with NH3 is ten million times too slow, for no known reason, and Fe(CO)4 with H2, which changes spin, 20,000 times too fast. Its 20 activation energies are off by 7 kJ/mol (42%), which missed. In that order CCSD(T), which lacks that Ti case, is off by 6%, 16%, elevenfold, eightfold and 21%. Four more cases have no calculated rate. Nearly all the rates are of silanes and germanes, and none is of Mo, W, Ru, Rh or Ir, nor of an exchange between centres, a silylation, an addition to an oxo or a transfer of O.", "In 47 random cases with a rate, most of them small, a separate search from other random starts gave one over ten times higher in 1 (2%), by 300,000 times, and over ten times lower in 2.", "DFT refines only the potential's lowest saddle for a stage, unless that fails. "], "molecules": {"WOCl4": {"spin": "singlet", "reacting_bonds": ["W–Cl 2.28 Å, order 1.10"], "charges_e": ["W +0.69"], "dipole_D": 0.46, "symmetry_number": 4}, "SiH2": {"spin": "singlet", "dipole_D": 0.27, "symmetry_number": 2}, "WO(SiH2Cl)Cl3": {"spin": "singlet", "reacting_bonds": ["W–Si 2.55 Å, order 0.84", "Si–Cl 2.06 Å, order 1.11"], "charges_e": ["W +0.56", "Si +0.21"], "dipole_D": 0.82, "symmetry_number": 1}}, "the_parted_bond_in_the_product": "W–Cl 3.48 Å, order 0.07", "reaction_enthalpy_at_298_K_kJ_mol": {"ωB97M-V": -252.4, "PW6B95-D3(BJ)": -255.9, "PBE0-D3(BJ)": -265.4, "r²SCAN-D4": -257.5, "CCSD(T)": -247.2, "range": "18.2 kJ/mol, 7% of their mean size", "signs": "agree"}, "of_which_zero_point_kJ_mol": 17.6, "reaction_entropy_at_298_K_J_mol_K": -149.3, "ωB97M-V_reaction_free_energy_at_1_bar_kJ_mol": {"100 °C": -196.2, "200 °C": -180.5, "300 °C": -164.8, "400 °C": -149.2}, "paths": [{"whole_spin": "singlet", "tries": 64, "path": "The lowest found. A lower one may exist.", "stages": [{"no_barrier": "On the potential the free reactants can fall together into the product with no barrier. ωB97X-D3(BJ) single points at 23 places on that approach, from +1 to -302 kJ/mol over those molecules in their lowest spins, show none over 4 kJ/mol, though one between two of them wouldn't show, and that functional and basis tend to bind more than ωB97M-V does."}], "lowest_complexes_found": [{"what": "the reactants' complex", "enthalpy_over_the_free_reactants_at_298_K_kJ_mol": {"ωB97M-V": -82.7, "PW6B95-D3(BJ)": -98.2, "PBE0-D3(BJ)": -98.1, "r²SCAN-D4": -97.7, "range": "15.5 kJ/mol, 16% of their mean size", "signs": "agree"}, "entropy_at_298_K_J_mol_K": -149.6, "parting": ["W–Cl 2.42 Å, order 0.65"], "forming": ["W–Si 3.16 Å, order 0.22", "Si–Cl 2.35 Å, order 0.60"], "other_bonds_between_the_two": ["W–H 2.07 Å, order 0.28"], "charge_on_the_first_reactants_atoms_e": 0.11}]}], "rates": {"no_saddle": "The methods enter only by the reaction's free energy, so their agreement says nothing of the rate's error.", "°C": [100, 200, 300, 400], "log10_rate_constant_cm3_per_molecule_and_s": {"hard spheres": [-9.4, -9.3, -9.3, -9.2]}, "ωB97M-V_log10_chance_per_collision": [0.0, 0.0, 0.0, 0.0], "ωB97M-V_limited_at_300_°C_by": "the reactants' meeting, so this is only a ceiling, and the need to line up can make the real rate far lower"}, "doubts": ["A single product has to lose its energy in collisions, so at a reactor's low pressure the rate can be far lower, or the product may fall apart in another way."], "run_times": ["search over shapes, conformers and spins, with the learned potential OrbMol-v2, 3 runs (3 to 9 atoms): 13 to 44 s each on 4 vCPUs (AMD EPYC, Intel Xeon).", "ωB97X-D3(BJ) relaxations and vibrations, and single points in four functionals, in PySCF, 2 runs (6 to 9 atoms): 356 to 1,320 s each on 8 vCPUs (AMD EPYC).", "ωB97X-D3(BJ) relaxations and vibrations, and single points in four functionals, in PySCF (3 atoms): 13 s on 4 vCPUs (AMD EPYC).", "search for a reaction's path, with the learned potential OrbMol-v2 (9 atoms): 183 s on 16 vCPUs (AMD EPYC).", "ωB97X-D3(BJ) single points along a path, in PySCF (9 atoms): 418 s on 8 vCPUs (AMD EPYC).", "ωB97X-D3(BJ) relaxation of a complex, its vibrations, and single points in four functionals, in PySCF (9 atoms): 773 s on 8 vCPUs (AMD EPYC).", "CCSD(T) in a triple-zeta basis, and MP2 in that and a quadruple-zeta one, in PySCF (6 atoms): 892 s on 8 vCPUs (AMD EPYC).", "CCSD(T) in a triple-zeta basis, and MP2 in that and a quadruple-zeta one, in PySCF (3 atoms): 7 s on 4 vCPUs (AMD EPYC).", "CCSD(T) in a triple-zeta basis, and MP2 in that and a quadruple-zeta one, in PySCF (9 atoms): 1,649 s on 16 vCPUs (Intel Xeon)."]}